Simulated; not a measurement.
{"series": "Ordered monolayers: R = benzyl; bare anatase TiO₂(101); 3.45 molecules per nm²", "what_changes": "the head", "about": "These values are gathered from the members' own records, and the series may have further members that aren't given here. A pair of members is compared in the methods that have both. The methods disagree on it if two put it in opposite orders, each by more than any stated margin, and it's otherwise too close to tell if one is within that margin. Signs are counted likewise. A percentage is null where the mean size is within the margin. Agreement between methods doesn't show that they're right.", "quantities": [{"quantity": "the energy of the equation, per molecule, in eV", "methods_and_checks": ["Plane-wave PAW DFT in VASP 6.6.1, at 0 K with no vibrations. rev-vdW-DF2 relaxed the structures, and r²SCAN+rVV10, optB88-vdW and BEEF-vdW are single points on those. These calculations missed our marks against measured monolayers, as their changes of work function are off by 69 to 87%, mostly too negative, and their energies are unchecked. A second, harder search of 55 random layers found a packing over 0.1 eV lower for 3 of them, by up to 0.3 eV (16%). It moved their changes of work function, which depend strongly on the packing, by about 0.14 eV (12%) on average, and by up to 1.6 eV."], "members": [{"member": "R–COOH → RCOO* + H*", "rev-vdW-DF2": -1.71, "r²SCAN+rVV10": -1.94, "optB88-vdW": -2.01, "BEEF-vdW": -1.21}, {"member": "R–PO(OH)₂ → RPO₃H* + H*", "rev-vdW-DF2": -2.47, "r²SCAN+rVV10": -2.7, "optB88-vdW": -2.76, "BEEF-vdW": -1.95}, {"member": "R–SH → RS* + H*", "note": "Protons moved as it relaxed. In each cell the molecules have given none to the face, where by the equation they give 2. The values are of the relaxed structure.", "rev-vdW-DF2": -1.15, "r²SCAN+rVV10": -1.27, "optB88-vdW": -1.4, "BEEF-vdW": -0.77}], "agreement": {"margin": 0.1, "all methods": {"on_each_member's_sign": {"agree": 3, "disagree": 0}, "on_each_pair's_order": {"agree": 3, "disagree": 0}}, "r²SCAN+rVV10 against rev-vdW-DF2": {"on_each_member's_sign": {"agree": 3, "disagree": 0}, "on_each_pair's_order": {"agree": 3, "disagree": 0}, "mean_difference": -0.193, "mean_absolute_difference_as_percent_of_the_mean_size": 10.9, "mean_absolute_difference_in_changes_between_members_as_percent_of_their_mean_size": 8.3}, "optB88-vdW against rev-vdW-DF2": {"on_each_member's_sign": {"agree": 3, "disagree": 0}, "on_each_pair's_order": {"agree": 3, "disagree": 0}, "mean_difference": -0.28, "mean_absolute_difference_as_percent_of_the_mean_size": 15.8, "mean_absolute_difference_in_changes_between_members_as_percent_of_their_mean_size": 3.8}, "BEEF-vdW against rev-vdW-DF2": {"on_each_member's_sign": {"agree": 3, "disagree": 0}, "on_each_pair's_order": {"agree": 3, "disagree": 0}, "mean_difference": 0.467, "mean_absolute_difference_as_percent_of_the_mean_size": 26.3, "mean_absolute_difference_in_changes_between_members_as_percent_of_their_mean_size": 10.6}}}, {"quantity": "the change of work function, in eV", "methods_and_checks": ["Plane-wave PAW DFT in VASP 6.6.1, at 0 K with no vibrations. rev-vdW-DF2 relaxed the structures, and r²SCAN+rVV10, optB88-vdW and BEEF-vdW are single points on those. These calculations missed our marks against measured monolayers, as their changes of work function are off by 69 to 87%, mostly too negative, and their energies are unchecked. A second, harder search of 55 random layers found a packing over 0.1 eV lower for 3 of them, by up to 0.3 eV (16%). It moved their changes of work function, which depend strongly on the packing, by about 0.14 eV (12%) on average, and by up to 1.6 eV."], "members": [{"member": "R–COOH → RCOO* + H*", "rev-vdW-DF2": -1.15, "r²SCAN+rVV10": -1.14, "optB88-vdW": -1.15, "BEEF-vdW": -1.07}, {"member": "R–PO(OH)₂ → RPO₃H* + H*", "rev-vdW-DF2": -1.09, "r²SCAN+rVV10": -1.04, "optB88-vdW": -1.09, "BEEF-vdW": -1.01}, {"member": "R–SH → RS* + H*", "note": "Protons moved as it relaxed. In each cell the molecules have given none to the face, where by the equation they give 2. The values are of the relaxed structure.", "rev-vdW-DF2": -1.49, "r²SCAN+rVV10": -1.52, "optB88-vdW": -1.5, "BEEF-vdW": -1.48}], "agreement": {"margin": 0.3, "all methods": {"on_each_member's_sign": {"agree": 3, "disagree": 0}, "on_each_pair's_order": {"agree": 2, "disagree": 0, "too_close_to_tell": 1}}, "r²SCAN+rVV10 against rev-vdW-DF2": {"on_each_member's_sign": {"agree": 3, "disagree": 0}, "on_each_pair's_order": {"agree": 2, "disagree": 0, "too_close_to_tell": 1}, "mean_difference": 0.01, "mean_absolute_difference_as_percent_of_the_mean_size": 2.4, "mean_absolute_difference_in_changes_between_members_as_percent_of_their_mean_size": null}, "optB88-vdW against rev-vdW-DF2": {"on_each_member's_sign": {"agree": 3, "disagree": 0}, "on_each_pair's_order": {"agree": 2, "disagree": 0, "too_close_to_tell": 1}, "mean_difference": -0.00333, "mean_absolute_difference_as_percent_of_the_mean_size": 0.3, "mean_absolute_difference_in_changes_between_members_as_percent_of_their_mean_size": null}, "BEEF-vdW against rev-vdW-DF2": {"on_each_member's_sign": {"agree": 3, "disagree": 0}, "on_each_pair's_order": {"agree": 2, "disagree": 0, "too_close_to_tell": 1}, "mean_difference": 0.0567, "mean_absolute_difference_as_percent_of_the_mean_size": 4.6, "mean_absolute_difference_in_changes_between_members_as_percent_of_their_mean_size": null}}}]}